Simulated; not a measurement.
{"formula": "Cs2PaAt6", "space_group": "Fm-3m", "property": "Bader charges", "method": {"name": "r²SCAN+rVV10, with Bader's analysis of the density", "program": "our DFT code", "known_error": "In our tests on over 100 crystals, our DFT code's and VASP's mean charges of an element differed by 0.01 e in the median, and by about 0.3 e at most, in perchlorates, where our DFT code's match a calculation with all the electrons."}, "notes": ["A Bader charge is not an oxidation state: in a salt it's usually smaller, and in an alloy it also counts how the atoms share the space.", "Our own script averages the atoms' charges, and gives any maximum of the density on a bond between two like atoms of a non-metal or metalloid to those atoms.", "The values leave out spin–orbit coupling.", "The remaining notes are on the crystal's structure and ground state.", "Nearly all the compounds of At from which the hull is built are copies of like elements' compounds, so a missing competing phase is likelier than usual.", "Few compounds of Pa have been made, so a missing competing phase is likelier than usual.", "Spin–orbit coupling, left out unless a result names it, is strong in At. In our r²SCAN tests it raised four astatides' formation energies by 0.2 eV per At atom, lowered KAtF₄'s by as much, and narrowed the astatides' gaps by up to 0.9 eV.", "A partly filled 5f shell has several states in r²SCAN, and a calculation can end in one that is up to 0.1 eV per atom above the lowest, with another gap and another ranking of the magnetic orders.", "With moments on an open 5f shell, the gap in r²SCAN+rVV10 was typically one to two thirds of HSE06's in our tests, both without spin–orbit coupling, which may narrow them.", "With spin–orbit coupling a gap in r²SCAN+rVV10 is usually too narrow, so it needn't be nearer the real one than the gap without.", "r²SCAN+rVV10 can choose the wrong magnetic order, or give one to a crystal that really has none."], "caution": "The crystal's structure or ground state is in some doubt; see the notes after the results.", "structure": {"cell": {"a": 12.153}, "sites": [["Cs", "8c", 0.25, 0.25, 0.25], ["Pa", "4a", 0, 0, 0], ["At", "24e", 0.2563, 0, 0]], "relaxed_in": "r²SCAN+rVV10", "starting_structure": "a guess, made by putting other elements into another crystal's structure, with its cell estimated from like compounds, by learned potentials and a fit to DFT's volumes"}, "values": {"mean_charges_e": {"Cs": 0.84, "Pa": 1.96, "At": -0.61}, "mean_basin_volumes_Å3": {"Cs": 43.4, "Pa": 23.2, "At": 56.4}}, "ground_state": {"method": "r²SCAN+rVV10", "program": "our DFT code", "energy_above_hull_meV_per_atom": 0, "magnetic_order": "antiferromagnetic"}, "notes_on_the_results": {"notes": ["The remaining notes are on the crystal's structure and ground state.", "The ground state's moments on protactinium are the spins alone, without the orbital moments that spin–orbit coupling brings. The real moments on protactinium, and their order, may be quite different, or they may vanish.", "The spins lie 8.6 Å or more apart and hardly couple, so they would be paramagnetic at all but the lowest temperatures.", "The ground state's band edges weren't searched for again with spin–orbit coupling, so its gap with that may be too wide."]}, "run_times": {"this_property": ["Our DFT code, r²SCAN+rVV10 single point with Bader charges (18 atoms, 54 k-points, spin-polarised): 68 s on 16 vCPUs (Intel Xeon)."]}}